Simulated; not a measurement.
{"material": "F-43m LiAlSi(110) on C2/c Ba₂ZnO₃(010)", "family": "junctions of semiconductors and insulators", "design": {"substrate": "Ba2ZnO3", "film": "LiAlSi", "fit": 1}, "method": "One abrupt interface between two stoichiometric slabs in vacuum, at 0 K, with the film strained to the substrate. Indices are on the axes of each space group's standard setting. Each crystal was relaxed beforehand in r²SCAN+rVV10 in VASP. The learned potential PET-MAD ranked its faces and endings, and with D3 chose the arrangement, and but for magnetic metals and some other magnets set the film's thinning and inner displacements and each slab's far face, which DFT holds as they are. r²SCAN+rVV10 in our DFT code (PAW, 480 eV, dipole correction) relaxed up to 6 Å on each side of the interface, and the same atoms of each slab alone, for up to three pairs of endings. The values are those of the pair with the highest work of separation less the cost of its two cuts, which is the potential's less what the bare slabs gain in DFT. Band edges are those of the unstrained bulk crystals in HSE06, plus any spin–orbit shift from r²SCAN in VASP, lined up by the atoms' potentials in each slab's middle, and followed to the interface along any field there.", "check_against_measurements": {"summary": "The valence offsets were compared with published measurements on 103 pairs, whatever face was measured, and the conduction offsets on 40, many of them derived from measured gaps. They were 0.91 and 0.93 eV off (root mean square). Half of the valence offsets were within 0.38 eV, but 19 missed by over 1 eV, and the worst by 3.9 eV. Sorted afterwards, those with a face that is said to be made neutral by a partly filled plane, or with a warning of a field, did no better than predicting no change, and those with a gap of over 6 eV were about 1.2 eV off. The work and the dipole are unchecked. About a fifth of the library was added after this comparison: most of its magnets, ordered alloys and semimetals, every crystal of over 24 atoms, and those with Pr, Nd or a noble gas.", "properties": {"valence offset": {"bar": "missed, with a mean error in a change of 0.92 eV, against a bar of 0.35 and 1.76 for predicting no change", "least_change_taken_as_resolved": "0.95 eV"}, "conduction offset": {"bar": "missed, with a mean error in a change of 0.70 eV, against a bar of 0.35 and 1.42 for predicting no change", "least_change_taken_as_resolved": "0.95 eV"}}}, "known_limit": "Our DFT code often warns that a k-mesh, which is shifted off Γ, lacks the crystal's symmetry. For 107 bulk crystals with that warning, the HSE06 gaps were within 0.1 eV of VASP's. Its effect on the slabs is untested.", "warnings": ["Nothing tests how far the two crystals would react in time, or whether this interface could be grown. Other faces, endings or oxygen contents can give very different values."], "caution": "Some of these results are doubtful; see the notes after them.", "substrate": {"formula": "Ba2ZnO3", "space_group": "C2/c", "lattice_lengths_A": [5.803, 11.328, 12.557], "face": "(010)", "cells_in_the_ending": 1, "outer_planes_before_relaxing": "Ba₂, O₂ at 0.4 Å, Ba₂O₃ at 1.2 Å, Zn₄O₂ at 2.3 Å", "on_the_relaxed_bare_face": "each element's outermost atom lies at a depth of 0.0 Å for Ba, 0.3 Å for O and 2.2 Å for Zn", "hse06_gap_eV": 4.47, "r2scan_rvv10_gap_without_spin_orbit_coupling_eV": 3.44, "spin_orbit_coupling_included": true, "bare_ionisation_energy_eV": 3.56, "bare_electron_affinity_eV": -0.91}, "film": {"formula": "LiAlSi", "space_group": "F-43m", "lattice_lengths_A": [5.909, 5.909, 5.909], "face": "(110)", "cells_in_the_ending": 1, "outer_planes_before_relaxing": "LiAlSi, LiAlSi at 2.1 Å", "on_the_relaxed_bare_face": "each element's outermost atom lies at a depth of 0.0 Å for Li, 0.3 Å for Si and 0.8 Å for Al", "note": "The lattice lengths are the unstrained crystal's, and the bare levels the strained film's.", "hse06_gap_eV": 0.46, "r2scan_rvv10_gap_without_spin_orbit_coupling_eV": 0.27, "spin_orbit_coupling_included": false, "bare_ionisation_energy_eV": 4.0, "bare_electron_affinity_eV": 3.54}, "fit": "3 cells of LiAlSi(110) on 1 of Ba₂ZnO₃(010), with [001] along [100], in 72.7 Å² and 195 atoms; the film is strained by +2.3% and −4.0% in the plane and +0.6% along its normal", "values": {"valence_offset_eV": 0.95, "conduction_offset_eV": -3.05, "work_of_separation_J_per_m2": 0.53, "shortest_distance_across_A": 1.78, "interface_dipole_eV": 1.39, "alignment": "straddling (type I), with the lower conduction edge in LiAlSi and the higher valence edge in LiAlSi"}, "standard_errors": {}, "definitions": {"valence_offset_eV": "The film's valence edge less the substrate's.", "conduction_offset_eV": "The film's conduction edge less the substrate's.", "work_of_separation_J_per_m2": "The energy to part the interface into two relaxed slabs, with the film still strained.", "shortest_distance_across_A": "The shortest distance between an atom of the substrate and one of the film.", "interface_dipole_eV": "How far joining raises the film's levels against the substrate's, from where a common vacuum level puts them."}, "search": ["the learned potential PET-MAD, with D3's dispersion, relaxed 32 placings, and has a work of separation of 0.52 J/m² for this one", "Ba₂ZnO₃ ends, before relaxing and in one cell of its face, in Ba₂, O₂ at 0.4 Å, Ba₂O₃ at 1.2 Å, Zn₄O₂ at 2.3 Å", "LiAlSi ends, before relaxing and in one cell of its face, in LiAlSi, LiAlSi at 2.1 Å"], "other_endings": [], "bonding": "shortest distance across 1.78 Å (Li–O, the film's atom first); contacts within 1.17 times their covalent radii and 0.7 Å of both atoms' shortest: Li–O 1.4 per nm² at 1.78 Å, Li–Ba 2.7 per nm² at 3.27–3.99 Å, Si–Ba 2.7 per nm² at 3.47–3.66 Å, Al–Ba 1.4 per nm² at 3.72 Å", "structure": {"cell_A": [[5.803, 0.0, 0.0], [0.759, 12.534, 0.0], [0.0, 0.0, 60.48]], "symbols": "Ba Ba O O Ba Ba O O O O Zn Zn Zn Zn O O O O Ba Ba O O Ba Ba Ba Ba O O Ba Ba O O O O Zn Zn Zn Zn O O O O Ba Ba O O Ba Ba Ba Ba O O Ba Ba O O O O Zn Zn Zn Zn O O O O Ba Ba O O Ba Ba Ba Ba O O Ba Ba O O O O Zn Zn Zn Zn O O O O Ba Ba O O Ba Ba Li Al Si Li Al Si Li Al Si Li Al Si Li Al Si Li Al Si Li Al Si Li Al Si Li Al Si Li Al Si Li Al Si Li Al Si Li Al Si Li Al Si Li Al Si Li Al Si Li Al Si Li Al Si Li Al Si Li Al Si Li Al Si Li Al Si Li Al Si Li Al Si Li Al Si Li Al Si Li Al Si Li Al Si Li Al Si Li Al Si Li Al Si Li Al Si Li Al Si", "substrate_atoms": 96, "positions_from_the_learned_potential_A": [[4.8, 8.13, 7.36], [2.13, 10.67, 7.36], [5.46, 10.81, 7.68], [1.47, 7.99, 7.68], [4.39, 0.98, 8.32], [1.78, 5.28, 8.32], [4.56, 5.95, 8.52], [1.62, 0.32, 8.52], [5.99, 3.13, 8.76], [3.47, 9.4, 9.48], [5.12, 10.5, 9.58], [1.83, 8.3, 9.58], [1.49, 1.99, 9.57], [4.68, 4.27, 9.57], [3.09, 3.13, 9.6], [0.57, 9.4, 10.69], [1.91, 6.65, 10.63], [5.03, 12.15, 10.63], [2.2, 11.62, 10.82], [4.74, 7.18, 10.82], [1.23, 1.63, 11.55], [4.94, 4.63, 11.55], [1.79, 4.32, 11.87], [4.4, 1.94, 11.87], [1.84, 8.18, 12.94], [5.1, 10.62, 12.94], [2.5, 10.87, 13.33], [4.44, 7.93, 13.33], [1.46, 0.94, 14.09], [4.72, 5.32, 14.09], [1.68, 5.84, 14.15], [4.51, 0.43, 14.15], [3.09, 3.13, 14.19], [0.57, 9.4, 15.23], [2.21, 10.49, 15.24], [4.73, 8.31, 15.24], [4.35, 2.05, 15.29], [1.83, 4.22, 15.29], [5.99, 3.13, 15.3], [3.47, 9.4, 16.34], [4.89, 6.7, 16.38], [2.06, 12.1, 16.38], [5.1, 11.59, 16.44], [1.84, 7.21, 16.44], [4.06, 1.67, 17.2], [2.12, 4.6, 17.2], [4.72, 4.35, 17.59], [1.46, 1.91, 17.59], [4.74, 8.18, 18.6], [2.2, 10.62, 18.6], [5.4, 10.87, 18.99], [1.54, 7.93, 18.99], [4.36, 0.94, 19.75], [1.82, 5.32, 19.75], [4.58, 5.84, 19.81], [1.61, 0.43, 19.81], [5.99, 3.13, 19.85], [3.47, 9.4, 20.9], [5.11, 10.49, 20.91], [1.83, 8.31, 20.91], [1.45, 2.05, 20.95], [4.73, 4.22, 20.95], [3.09, 3.13, 20.96], [0.57, 9.4, 22.01], [1.98, 6.7, 22.05], [4.96, 12.1, 22.05], [2.2, 11.59, 22.11], [4.74, 7.21, 22.11], [1.16, 1.67, 22.87], [5.02, 4.6, 22.87], [1.82, 4.35, 23.25], [4.36, 1.91, 23.25], [1.86, 8.2, 24.34], [5.06, 10.59, 24.33], [2.41, 10.87, 24.62], [4.49, 7.9, 24.62], [1.46, 0.9, 25.37], [4.69, 5.36, 25.38], [1.75, 5.87, 25.6], [4.41, 0.39, 25.49], [3.06, 3.16, 25.57], [6.34, 9.37, 26.57], [2.14, 10.51, 26.59], [4.73, 8.24, 26.61], [4.34, 1.99, 26.59], [1.79, 4.25, 26.67], [5.98, 3.12, 26.69], [3.44, 9.4, 27.45], [4.87, 6.57, 27.63], [1.92, 12.15, 27.59], [5.1, 11.49, 27.97], [1.79, 7.33, 27.93], [3.96, 1.65, 28.45], [2.02, 4.57, 28.67], [4.67, 4.35, 28.76], [1.46, 1.75, 28.77], [2.26, 9.08, 53.12], [4.86, 0.84, 52.29], [0.79, 11.24, 52.85], [5.05, 11.29, 50.64], [2.13, 11.35, 50.73], [2.96, 0.89, 50.69], [2.06, 9.19, 48.58], [4.96, 9.25, 48.59], [0.74, 11.32, 48.57], [5.09, 11.28, 46.49], [2.18, 11.34, 46.49], [3.51, 9.23, 46.49], [1.56, 0.83, 44.39], [4.95, 9.25, 44.39], [0.73, 11.32, 44.39], [5.09, 11.28, 42.29], [2.18, 11.34, 42.29], [3.51, 9.23, 42.29], [2.06, 9.19, 40.19], [4.45, 0.89, 40.18], [0.73, 11.32, 40.18], [5.09, 11.28, 38.08], [2.18, 11.34, 38.08], [3.0, 0.88, 38.08], [2.06, 9.18, 35.99], [4.96, 9.25, 35.99], [0.74, 11.32, 36.0], [5.07, 11.29, 33.92], [2.12, 11.34, 33.87], [3.47, 9.26, 33.88], [2.28, 9.16, 31.52], [5.33, 9.21, 32.23], [0.76, 11.29, 31.7], [1.76, 0.72, 53.12], [5.11, 5.02, 52.29], [0.28, 2.89, 52.85], [4.55, 2.93, 50.64], [1.62, 3.0, 50.73], [3.21, 5.07, 50.69], [1.56, 0.83, 48.58], [4.45, 0.9, 48.59], [0.24, 2.97, 48.57], [4.58, 2.92, 46.49], [1.67, 2.98, 46.49], [3.0, 0.88, 46.49], [1.81, 5.01, 44.39], [4.45, 0.89, 44.39], [0.23, 2.96, 44.39], [4.58, 2.92, 42.29], [1.67, 2.98, 42.29], [3.0, 0.88, 42.29], [1.56, 0.83, 40.19], [4.7, 5.07, 40.18], [0.23, 2.96, 40.18], [4.58, 2.92, 38.08], [1.67, 2.98, 38.08], [3.26, 5.05, 38.08], [1.54, 0.84, 36.02], [4.48, 0.9, 36.01], [0.24, 2.98, 36.01], [4.54, 2.94, 33.96], [1.66, 3.02, 33.87], [2.97, 0.88, 33.95], [1.67, 0.71, 31.86], [4.72, 0.87, 32.2], [0.26, 2.9, 31.79], [2.01, 4.9, 53.12], [5.36, 9.2, 52.29], [0.54, 7.06, 52.85], [4.8, 7.11, 50.64], [1.87, 7.18, 50.73], [3.46, 9.24, 50.69], [1.81, 5.01, 48.58], [4.71, 5.07, 48.59], [0.49, 7.15, 48.57], [4.84, 7.1, 46.49], [1.93, 7.16, 46.49], [3.26, 5.05, 46.49], [2.06, 9.19, 44.39], [4.7, 5.07, 44.39], [0.48, 7.14, 44.39], [4.84, 7.1, 42.29], [1.93, 7.16, 42.29], [3.26, 5.05, 42.29], [1.81, 5.01, 40.19], [4.95, 9.25, 40.18], [0.48, 7.14, 40.18], [4.84, 7.1, 38.08], [1.93, 7.16, 38.08], [3.51, 9.23, 38.08], [1.82, 5.03, 35.99], [4.69, 5.08, 35.97], [0.49, 7.15, 35.99], [4.8, 7.14, 33.94], [1.88, 7.18, 33.82], [3.21, 5.08, 33.86], [1.72, 4.84, 30.43], [5.18, 5.05, 32.39], [0.55, 7.08, 31.65]], "relaxed_positions_A": [[4.8, 8.13, 7.36], [2.13, 10.67, 7.36], [5.46, 10.81, 7.68], [1.47, 7.99, 7.68], [4.39, 0.98, 8.32], [1.78, 5.28, 8.32], [4.56, 5.95, 8.52], [1.62, 0.32, 8.52], [5.99, 3.13, 8.76], [3.47, 9.4, 9.48], [5.12, 10.5, 9.58], [1.83, 8.3, 9.58], [1.49, 1.99, 9.57], [4.68, 4.27, 9.57], [3.09, 3.13, 9.6], [0.57, 9.4, 10.69], [1.91, 6.65, 10.63], [5.03, 12.15, 10.63], [2.2, 11.62, 10.82], [4.74, 7.18, 10.82], [1.23, 1.63, 11.55], [4.94, 4.63, 11.55], [1.79, 4.32, 11.87], [4.4, 1.94, 11.87], [1.84, 8.18, 12.94], [5.1, 10.62, 12.94], [2.5, 10.87, 13.33], [4.44, 7.93, 13.33], [1.46, 0.94, 14.09], [4.72, 5.32, 14.09], [1.68, 5.84, 14.15], [4.51, 0.43, 14.15], [3.09, 3.13, 14.19], [0.57, 9.4, 15.23], [2.21, 10.49, 15.24], [4.73, 8.31, 15.24], [4.35, 2.05, 15.29], [1.83, 4.22, 15.29], [5.99, 3.13, 15.3], [3.47, 9.4, 16.34], [4.89, 6.7, 16.38], [2.06, 12.1, 16.38], [5.1, 11.59, 16.44], [1.84, 7.21, 16.44], [4.06, 1.67, 17.2], [2.12, 4.6, 17.2], [4.72, 4.35, 17.59], [1.46, 1.91, 17.59], [4.74, 8.18, 18.6], [2.2, 10.62, 18.6], [5.4, 10.87, 18.99], [1.54, 7.93, 18.99], [4.36, 0.94, 19.75], [1.82, 5.32, 19.75], [4.58, 5.84, 19.81], [1.61, 0.43, 19.81], [5.99, 3.13, 19.85], [3.47, 9.4, 20.9], [5.11, 10.49, 20.91], [1.83, 8.31, 20.91], [1.45, 2.05, 20.95], [4.73, 4.22, 20.95], [3.09, 3.13, 20.96], [0.57, 9.4, 22.01], [1.98, 6.7, 22.05], [4.96, 12.1, 22.05], [2.2, 11.59, 22.11], [4.74, 7.21, 22.11], [1.16, 1.67, 22.87], [5.02, 4.6, 22.87], [1.82, 4.35, 23.25], [4.36, 1.91, 23.25], [1.85, 8.2, 24.31], [5.07, 10.58, 24.32], [2.43, 10.86, 24.63], [4.46, 7.9, 24.64], [1.46, 0.88, 25.36], [4.69, 5.36, 25.37], [1.72, 5.87, 25.59], [4.41, 0.37, 25.52], [3.06, 3.15, 25.6], [6.34, 9.36, 26.55], [2.16, 10.49, 26.6], [4.71, 8.25, 26.62], [4.33, 1.98, 26.61], [1.79, 4.25, 26.67], [5.97, 3.11, 26.72], [3.44, 9.39, 27.53], [4.85, 6.57, 27.64], [1.94, 12.14, 27.61], [5.1, 11.51, 27.94], [1.78, 7.29, 27.88], [3.97, 1.66, 28.51], [2.02, 4.57, 28.65], [4.65, 4.33, 28.74], [1.44, 1.77, 28.72], [2.28, 9.12, 53.16], [4.88, 0.89, 52.32], [0.81, 11.29, 52.89], [5.07, 11.34, 50.67], [2.15, 11.4, 50.76], [2.98, 0.93, 50.72], [2.08, 9.23, 48.61], [4.98, 9.3, 48.62], [0.76, 11.37, 48.6], [5.11, 11.32, 46.53], [2.2, 11.38, 46.53], [3.53, 9.28, 46.53], [1.58, 0.88, 44.42], [4.98, 9.29, 44.42], [0.76, 11.37, 44.42], [5.11, 11.32, 42.32], [2.2, 11.38, 42.32], [3.53, 9.28, 42.32], [2.08, 9.23, 40.22], [4.47, 0.94, 40.22], [0.76, 11.37, 40.22], [5.11, 11.32, 38.12], [2.2, 11.38, 38.12], [3.02, 0.92, 38.12], [2.1, 9.21, 36.01], [4.98, 9.29, 36.01], [0.76, 11.35, 36.02], [5.09, 11.32, 33.94], [2.15, 11.38, 33.89], [3.49, 9.29, 33.85], [2.32, 9.19, 31.34], [5.35, 9.23, 32.19], [0.8, 11.31, 31.7], [1.78, 0.77, 53.16], [5.13, 5.07, 52.32], [0.3, 2.93, 52.89], [4.57, 2.98, 50.67], [1.64, 3.04, 50.76], [3.23, 5.11, 50.72], [1.58, 0.88, 48.61], [4.48, 0.94, 48.62], [0.26, 3.01, 48.6], [4.61, 2.97, 46.53], [1.7, 3.03, 46.53], [3.02, 0.92, 46.53], [1.83, 5.06, 44.42], [4.47, 0.94, 44.42], [0.25, 3.01, 44.42], [4.61, 2.97, 42.32], [1.7, 3.03, 42.32], [3.02, 0.92, 42.32], [1.58, 0.88, 40.22], [4.72, 5.12, 40.22], [0.25, 3.01, 40.22], [4.61, 2.97, 38.12], [1.7, 3.03, 38.12], [3.28, 5.1, 38.12], [1.57, 0.86, 36.04], [4.49, 0.93, 36.03], [0.26, 3.01, 36.03], [4.58, 2.96, 33.98], [1.69, 3.06, 33.9], [2.99, 0.92, 33.94], [1.69, 0.74, 31.82], [4.73, 0.9, 32.14], [0.31, 2.93, 31.8], [2.03, 4.94, 53.16], [5.39, 9.24, 52.32], [0.56, 7.11, 52.89], [4.82, 7.16, 50.67], [1.9, 7.22, 50.76], [3.48, 9.29, 50.72], [1.83, 5.05, 48.61], [4.73, 5.12, 48.62], [0.51, 7.19, 48.6], [4.86, 7.15, 46.53], [1.95, 7.2, 46.53], [3.28, 5.1, 46.53], [2.08, 9.23, 44.42], [4.72, 5.12, 44.42], [0.5, 7.19, 44.42], [4.86, 7.15, 42.32], [1.95, 7.2, 42.32], [3.28, 5.1, 42.32], [1.83, 5.06, 40.22], [4.98, 9.29, 40.22], [0.5, 7.19, 40.22], [4.86, 7.15, 38.12], [1.95, 7.2, 38.12], [3.53, 9.28, 38.12], [1.85, 5.05, 36.01], [4.72, 5.12, 36.01], [0.52, 7.19, 36.01], [4.82, 7.17, 33.96], [1.92, 7.22, 33.84], [3.25, 5.11, 33.88], [1.72, 4.86, 30.39], [5.17, 5.08, 32.35], [0.61, 7.11, 31.66]], "largest_force_eV_per_A": 0.016}, "notes_on_the_results": {"warnings": ["Alone, the slab of Ba₂ZnO₃ has states deep in its gap, as a face that isn't fully reconstructed does. Its bare levels, the dipole and the work may therefore be far from a real surface's, and so may the line-up where the crystals hardly bond.", "The joined cell has rearranged, moving an atom of Li in LiAlSi by 1.4 Å, and another search could end elsewhere."]}, "run_times": ["structure search with the learned potential PET-MAD and D3 (195 atoms): 360 s on 16 vCPUs (AMD EPYC).", "r²SCAN+rVV10 potentials and edges of a bulk crystal in our DFT code, 2 runs (3 to 24 atoms): 9 to 14 s each on 16 vCPUs (AMD EPYC, Intel Xeon).", "HSE06 band edges of a bulk crystal in our DFT code (24 atoms): 9 s on 60 vCPUs (AMD EPYC).", "HSE06 band edges of a bulk crystal in our DFT code (3 atoms): 5 s on 16 vCPUs (AMD EPYC).", "r²SCAN+rVV10 relaxation of a slab in our DFT code, 3 runs (96 to 195 atoms): 98 to 1,075 s each on 16 vCPUs (Intel Xeon).", "r²SCAN+rVV10 single point of a slab in our DFT code, 3 runs (96 to 195 atoms): 73 to 443 s each on 16 vCPUs (Intel Xeon)."]}